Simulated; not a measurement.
{"series": "added HCl (1/4 for each (1×1) cell), on bare (001) faces of the class: oxide", "what_changes": "the material, and with it the slab's cell and thickness", "about": "These values are gathered from the members' own records, and the series may have further members that aren't given here. A pair of members is compared in the methods that have both. The methods disagree on it if two put it in opposite orders, each by more than any stated margin, and it's otherwise too close to tell if one is within that margin. Signs are counted likewise. A percentage is null where the mean size is within the margin. Agreement between methods doesn't show that they're right.", "quantities": [{"quantity": "the mean energy of HCl(g) → HCl(surface, split or whole), in eV", "methods_and_checks": ["r²SCAN+rVV10, on the lowest structures that a search on learned potentials and DFT's relaxations found. A mean or a change counts from the starting surface. RPBE, rev-vdW-DF2 and HSE06 are single points on the r²SCAN+rVV10 structures and lattice, and of those only rev-vdW-DF2 has dispersion. The cell keeps the untreated lattice, so a modified layer can be strained. Energies have no zero-point, thermal or spin–orbit terms, and none is a barrier. These values haven't been checked against measurements. The starting surface is a rearranged form, which a search with nothing added found below the surface as it was first made."], "members": [{"member": "a rearranged form of bare monoclinic HfO₂(001), at 0.9 per nm²", "note": "The added atoms lie on the surface, and break none of its back bonds. Still whole: 0 of the 1 HCl.", "r²SCAN+rVV10": -2.93, "RPBE": -1.95, "rev-vdW-DF2": -2.63, "HSE06": -2.51}, {"member": "a rearranged form of bare monoclinic ZrO₂(001), at 0.9 per nm²", "note": "The added atoms lie on the surface, and break none of its back bonds. Still whole: 0 of the 1 HCl.", "r²SCAN+rVV10": -2.86, "RPBE": -1.87, "rev-vdW-DF2": -2.56, "HSE06": -2.41}], "agreement": {"margin": 0.03, "all methods": {"on_each_member's_sign": {"agree": 2, "disagree": 0}, "on_each_pair's_order": {"agree": 1, "disagree": 0}}, "RPBE against r²SCAN+rVV10": {"on_each_member's_sign": {"agree": 2, "disagree": 0}, "on_each_pair's_order": {"agree": 1, "disagree": 0}, "mean_difference": 0.985, "mean_absolute_difference_as_percent_of_the_mean_size": 34.0, "mean_absolute_difference_in_changes_between_members_as_percent_of_their_mean_size": 14.3}, "rev-vdW-DF2 against r²SCAN+rVV10": {"on_each_member's_sign": {"agree": 2, "disagree": 0}, "on_each_pair's_order": {"agree": 1, "disagree": 0}, "mean_difference": 0.3, "mean_absolute_difference_as_percent_of_the_mean_size": 10.4, "mean_absolute_difference_in_changes_between_members_as_percent_of_their_mean_size": 0.0}, "HSE06 against r²SCAN+rVV10": {"on_each_member's_sign": {"agree": 2, "disagree": 0}, "on_each_pair's_order": {"agree": 1, "disagree": 0}, "mean_difference": 0.435, "mean_absolute_difference_as_percent_of_the_mean_size": 15.0, "mean_absolute_difference_in_changes_between_members_as_percent_of_their_mean_size": 42.9}}}, {"quantity": "the rise of the vacuum level over the slab's inside, in eV", "methods_and_checks": ["r²SCAN+rVV10, on the lowest structures that a search on learned potentials and DFT's relaxations found. A mean or a change counts from the starting surface. RPBE, rev-vdW-DF2 and HSE06 are single points on the r²SCAN+rVV10 structures and lattice, and of those only rev-vdW-DF2 has dispersion. The cell keeps the untreated lattice, so a modified layer can be strained. Energies have no zero-point, thermal or spin–orbit terms, and none is a barrier. These values haven't been checked against measurements. The starting surface is a rearranged form, which a search with nothing added found below the surface as it was first made."], "members": [{"member": "a rearranged form of bare monoclinic HfO₂(001), at 0.9 per nm²", "r²SCAN+rVV10": -0.29, "RPBE": -0.27, "rev-vdW-DF2": -0.29, "HSE06": -0.3}, {"member": "a rearranged form of bare monoclinic ZrO₂(001), at 0.9 per nm²", "r²SCAN+rVV10": -0.25, "RPBE": -0.23, "rev-vdW-DF2": -0.26, "HSE06": -0.26}], "agreement": {"margin": 0.03, "all methods": {"on_each_member's_sign": {"agree": 2, "disagree": 0}, "on_each_pair's_order": {"agree": 0, "disagree": 0, "too_close_to_tell": 1}}, "RPBE against r²SCAN+rVV10": {"on_each_member's_sign": {"agree": 2, "disagree": 0}, "on_each_pair's_order": {"agree": 1, "disagree": 0}, "mean_difference": 0.02, "mean_absolute_difference_as_percent_of_the_mean_size": 7.4, "mean_absolute_difference_in_changes_between_members_as_percent_of_their_mean_size": 0.0}, "rev-vdW-DF2 against r²SCAN+rVV10": {"on_each_member's_sign": {"agree": 2, "disagree": 0}, "on_each_pair's_order": {"agree": 0, "disagree": 0, "too_close_to_tell": 1}, "mean_difference": -0.005, "mean_absolute_difference_as_percent_of_the_mean_size": 1.9, "mean_absolute_difference_in_changes_between_members_as_percent_of_their_mean_size": 25.0}, "HSE06 against r²SCAN+rVV10": {"on_each_member's_sign": {"agree": 2, "disagree": 0}, "on_each_pair's_order": {"agree": 1, "disagree": 0}, "mean_difference": -0.01, "mean_absolute_difference_as_percent_of_the_mean_size": 3.7, "mean_absolute_difference_in_changes_between_members_as_percent_of_their_mean_size": 0.0}}}]}